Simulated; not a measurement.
{"solid": "Nb6Zn7", "about": "A crystal that was tested as a rival to conductors in their atomic layer deposition. It may be unstable, or no solid at these temperatures. It was relaxed from a database's structure, with no shaking. No other forms were searched, so this needn't be the lowest or the usual one.", "method": "Plane-wave PAW DFT, with no Hubbard U or spin–orbit coupling. rev-vdW-DF2 made the structures, and the other functionals are single points on those. Each energy had a search for lower electronic states, and is extrapolated to no smearing. optB88-vdW is close kin to rev-vdW-DF2, so their agreement shows little, and RPBE has no dispersion, which leaves layered and molecular crystals strained or unbound. Every functional's thermal terms come from rev-vdW-DF2's harmonic phonons (by phonopy), at a fixed volume, with no electronic, magnetic or configurational entropy. Melting, sublimation and other changes of phase are ignored.", "lab_check": "This sort of solid hasn't been checked against measurements here.", "formation_in_eV_an_atom": {"from": "solid Nb and solid Zn", "static_energy": {"rev-vdW-DF2": -0.14, "r²SCAN+rVV10": -0.215, "optB88-vdW": -0.127, "RPBE": -0.124}, "agreement_on_that": "The methods agree on the sign, and range over 0.09 eV an atom, or 60% of their mean.", "enthalpy_at_298_K": {"rev-vdW-DF2": -0.138, "r²SCAN+rVV10": -0.213, "optB88-vdW": -0.125, "RPBE": -0.123}, "free_energy_at_200_°C": {"rev-vdW-DF2": -0.102, "r²SCAN+rVV10": -0.177, "optB88-vdW": -0.089, "RPBE": -0.087}, "free_energy_at_300_°C": {"rev-vdW-DF2": -0.094, "r²SCAN+rVV10": -0.169, "optB88-vdW": -0.081, "RPBE": -0.079}, "free_energy_at_400_°C": {"rev-vdW-DF2": -0.086, "r²SCAN+rVV10": -0.161, "optB88-vdW": -0.074, "RPBE": -0.071}}, "in_rev-vdW-DF2": {"space_group": "R-3m (166)", "volume_in_Å³_an_atom": 15.5, "shortest_distances_in_Å": {"Nb–Nb": 2.434, "Nb–Zn": 2.83, "Zn–Zn": 2.488}, "structure": {"cell": {"a_Å": 5.055, "b_Å": 5.055, "c_Å": 9.56, "alpha": 74.671, "beta": 74.671, "gamma": 60.0}, "fractional_positions": "Nb 0.8351 0.8351 0.4946; Nb 0.1649 0.1649 0.5054; Nb 0.6493 0.6493 0.0520; Nb 0.3507 0.3507 0.9480; Nb 0.5446 0.5446 0.3663; Nb 0.4554 0.4554 0.6337; Zn 0.0000 0.0000 0.0000; Zn 0.9062 0.4141 0.7734; Zn 0.9062 0.9062 0.7734; Zn 0.4141 0.9062 0.7734; Zn 0.0938 0.5859 0.2266; Zn 0.0938 0.0938 0.2266; Zn 0.5859 0.0938 0.2266"}, "phonons": {"atoms_in_the_supercell": 39, "highest_in_cm⁻¹_with_no_LO–TO_splitting": 296, "zero_point_energy_in_eV_an_atom": 0.031, "entropy_at_298_K_in_J/K_a_mole_of_formula_units": 422.7}}, "run_times": ["rev-vdW-DF2 relaxation of a crystal (13 atoms): 12 s on 16 vCPUs (AMD EPYC).", "rev-vdW-DF2 single point, with a search for lower electronic states (13 atoms): 32 s on 16 vCPUs (AMD EPYC).", "r²SCAN+rVV10 single point, with a search for lower electronic states (13 atoms): 48 s on 16 vCPUs (AMD EPYC).", "optB88-vdW single point, with a search for lower electronic states (13 atoms): 29 s on 16 vCPUs (AMD EPYC).", "RPBE single point, with a search for lower electronic states (13 atoms): 19 s on 16 vCPUs (AMD EPYC).", "rev-vdW-DF2 forces for phonopy's finite displacements, in the DFT code (39 atoms): 211 s on 16 vCPUs (AMD EPYC)."]}